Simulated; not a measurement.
{"title": "Ordered monolayers of R–OH (R = octadecyl) on bare monoclinic ZrO₂(-111)", "method": "Plane-wave PAW DFT in VASP 6.6.1, at 0 K with no vibrations. rev-vdW-DF2 relaxed the structures, and r²SCAN+rVV10, optB88-vdW and BEEF-vdW are single points on those. The three vdW-DFs use VASP's recommended PAW datasets at 500 eV, and r²SCAN+rVV10 harder ones at 600 eV. The single points have real-space projectors, a dipole correction and on a metal a finer mesh of k-points than the relaxations. Smearing is Gaussian, of 0.15 eV on a metal and otherwise 0.03, and energies are extrapolated to none. At each density, rigid molecules with extended chains were packed from random starts, the learned potential PET-MAD-S with D3 relaxed and varied the best of those, and DFT relaxed the lowest few. The free molecule is the lowest of up to four conformers, with its chain extended. A second search on the potential began from the lowest arrangements of the heads and their protons that it had found with ethyl tails.", "known_errors": "This kind of calculation missed our marks against measured monolayers, each of which was compared at its measured density, or else at the one with the lowest energy per molecule. For 33 layers the change of work function was off by 0.5 to 0.6 eV (69 to 87%, by the functional), mostly too negative, which is about as poor as guessing one value. Only 8 of those were measured from a clean face, and there rev-vdW-DF2 was off by 0.4 eV (56%). The tilts of 22 were off by 23° (109%), mostly too large. The thicknesses of 13 were off by 18%, and the densities of 18 by 19%, both mostly too small. The energies are unchecked. A second, harder search of 55 random layers found a packing over 0.1 eV lower for 3 of them, by up to 0.3 eV (16%). It moved their changes of work function, which depend strongly on the packing, by about 0.14 eV (12%) on average, and by up to 1.6 eV. Finer k-points moved 16 layers' energies by at most 0.02 eV (0.3% on average). The layer is a perfect crystal with at most three molecules in its cell, on a flat face. So small a cell can space the heads unevenly, which overstates a layer's crowding. A real layer has disordered chains, domains and pinholes, and may rebuild the face, as thiolates do on Cu, Ag and Au by binding adatoms. The search started from the stated form of the head, with acidic protons free to move, so another form may be lower. No barrier to forming the layer, or to its falling apart, was calculated. The energies leave out the entropy that a gas loses on binding, and any solvent, so they don't by themselves say which density forms. ", "face": {"name": "bare monoclinic ZrO₂(-111)", "made": "The slab was cut from the bulk crystal, with 3 trilayers, of which the lowest is held. Its back is bare and relaxed. It keeps the lattice constants of r²SCAN+rVV10, and was relaxed again in each layer's own cell."}, "molecule": {"formula": "C₁₈H₃₈O", "smiles": "OCCCCCCCCCCCCCCCCCC", "R": "octadecyl"}, "equation": "R–OH → RO* + H*", "notation": "* marks what is on the face, and a negative energy is downhill from the clean face and the gas. The H* is on one of the face's anions. A tilt is from the face's normal, and the thickness runs from the clean face's highest atom to each molecule's highest, both other than H, and is averaged over the cell's molecules. The change of work function is that of the vacuum level over the face, against that under the slab. It leaves out band bending.", "layers": [{"molecules_per_nm²": 4.51, "area_per_molecule_Å²": 22.2, "molecules_in_the_cell": 2, "k_points": "3×3", "energy_of_the_equation_per_molecule_eV": {"rev-vdW-DF2": -2.69, "r²SCAN+rVV10": -2.88, "optB88-vdW": -3.38, "BEEF-vdW": -1.79}, "energy_per_area_in_rev-vdW-DF2_eV_per_nm²": -12.1, "change_of_work_function_eV": {"rev-vdW-DF2": -1.25, "r²SCAN+rVV10": -1.22, "optB88-vdW": -1.25, "BEEF-vdW": -1.17}, "tilt_of_each_tail_degrees": [41, 42], "thickness_Å": 18.5, "gauche_bonds_within_the_cell's_tails": 0, "each_molecule's_bonds_to_the_face_Å": ["O–Zr 2.39", "O–Zr 2.13"], "packings_relaxed_with_the_potential": 476, "DFT's_other_packings_above_it_eV_per_molecule": [0.02, 0.13], "notes_on_the_results": {"doubts": ["Protons moved as it relaxed. In each cell the molecules have given 1 to the face, where by the equation they give 2. The values are of the relaxed structure."]}}, {"molecules_per_nm²": 2.25, "area_per_molecule_Å²": 44.3, "molecules_in_the_cell": 1, "k_points": "3×3", "energy_of_the_equation_per_molecule_eV": {"rev-vdW-DF2": -2.82, "r²SCAN+rVV10": -2.98, "optB88-vdW": -3.49, "BEEF-vdW": -2.35}, "energy_per_area_in_rev-vdW-DF2_eV_per_nm²": -6.4, "change_of_work_function_eV": {"rev-vdW-DF2": -0.55, "r²SCAN+rVV10": -0.49, "optB88-vdW": -0.54, "BEEF-vdW": -0.47}, "tilt_of_each_tail_degrees": [66], "thickness_Å": 10.3, "gauche_bonds_within_the_cell's_tails": 0, "each_molecule's_bonds_to_the_face_Å": ["O–Zr 2.00"], "packings_relaxed_with_the_potential": 225, "DFT's_other_packings_above_it_eV_per_molecule": [0.04, 0.04, 0.11]}], "between_the_densities": {"molecules_per_nm²_with_the_lowest_energy_per_molecule": {"rev-vdW-DF2": 2.25, "r²SCAN+rVV10": 2.25, "optB88-vdW": 2.25, "BEEF-vdW": 2.25}, "one_density_is_within_0.05_eV_of_the_lowest_in_every_method": true, "energy_of_each_added_molecule_eV": {"from 2.25 to 4.51 per nm²": {"rev-vdW-DF2": -2.6, "r²SCAN+rVV10": -2.8, "optB88-vdW": -3.3, "BEEF-vdW": -1.2}}, "note": "An added molecule's energy is a small difference between two layers, which magnifies their errors several times."}, "structure_of_one_layer": {"molecules_per_nm²": 4.51, "cell_Å": [[6.32, 3.705, 0.0], [-5.65, 3.705, 0.0], [0.0, 0.0, 54.0]], "atoms_Å": ["O -3.97 3.23 1.00 held", "O 5.03 4.15 1.45 held", "O -1.21 4.24 1.54 held", "Zr -2.44 2.35 1.90 held", "O 2.58 4.36 1.93 held", "Zr 3.83 2.60 2.15 held", "Zr 0.66 3.83 2.43 held", "O 1.80 2.03 2.14 held", "Zr 0.59 0.35 2.43 held", "O 0.23 5.85 2.95 held", "O -0.56 2.26 3.15 held", "O -3.38 3.10 3.50 held", "O 3.77 2.99 4.15", "O 1.05 3.91 4.52", "O 0.25 0.31 4.75", "Zr -0.12 5.78 5.09", "O -1.41 4.17 5.20", "Zr -0.27 2.31 5.29", "Zr -3.37 3.57 5.51", "O -2.21 1.73 5.63", "Zr 2.81 3.86 5.81", "O 1.80 1.88 6.10", "O 1.65 5.69 6.32", "O 4.52 2.91 6.70", "O -0.18 2.88 7.32", "O -3.04 3.66 7.67", "O 2.46 3.77 7.97", "Zr 1.52 1.79 8.25", "O 0.19 0.24 8.45", "Zr 2.05 5.80 8.58", "Zr 4.53 3.34 8.74", "O 0.11 5.19 8.89", "Zr -1.24 3.61 8.83", "O -2.22 1.68 9.15", "O -2.37 5.42 9.36", "O 0.35 2.62 9.96", "O -0.42 7.02 11.03", "C -0.96 5.99 11.91", "C -0.87 6.30 13.40", "C -1.67 7.52 13.87", "C -1.72 7.65 15.39", "C -2.50 8.89 15.87", "C -2.59 9.05 17.38", "C -3.36 10.31 17.79", "C -3.47 10.52 19.30", "C -4.25 11.78 19.69", "C -4.35 12.00 21.20", "C -5.13 13.25 21.60", "C -5.22 13.45 23.11", "C -6.01 14.70 23.52", "C -6.10 14.90 25.03", "C -6.88 16.16 25.42", "C -7.00 16.39 26.93", "C -7.77 17.67 27.28", "C -7.90 17.92 28.79", "H -0.43 5.04 11.69", "H -2.01 5.87 11.62", "H -1.26 5.40 13.91", "H 0.18 6.39 13.72", "H -2.70 7.46 13.46", "H -1.23 8.43 13.43", "H -2.18 6.74 15.82", "H -0.69 7.69 15.80", "H -3.52 8.85 15.45", "H -2.03 9.79 15.44", "H -3.07 8.16 17.83", "H -1.57 9.09 17.81", "H -2.89 11.20 17.33", "H -4.38 10.26 17.36", "H -2.45 10.58 19.74", "H -3.94 9.64 19.77", "H -5.27 11.72 19.26", "H -3.78 12.67 19.22", "H -4.81 11.11 21.66", "H -3.33 12.05 21.63", "H -6.15 13.20 21.17", "H -4.66 14.14 21.13", "H -5.69 12.56 23.57", "H -4.20 13.50 23.53", "H -5.54 15.59 23.06", "H -7.03 14.64 23.10", "H -5.08 14.96 25.46", "H -6.58 14.02 25.50", "H -6.41 17.04 24.95", "H -7.90 16.11 24.99", "H -7.48 15.52 27.40", "H -5.98 16.45 27.37", "H -7.28 18.53 26.81", "H -8.78 17.61 26.83", "H -8.43 17.09 29.29", "H -8.47 18.84 28.99", "H -6.92 18.02 29.26", "O 2.04 6.44 10.61", "C 3.14 6.66 11.48", "C 2.75 7.09 12.88", "C 1.98 8.41 13.04", "C 1.85 8.77 14.52", "C 1.06 10.04 14.83", "C 0.96 10.29 16.33", "C 0.18 11.54 16.73", "C 0.09 11.72 18.25", "C -0.69 12.97 18.68", "C -0.77 13.14 20.19", "C -1.54 14.39 20.62", "C -1.63 14.58 22.13", "C -2.41 15.83 22.54", "C -2.50 16.03 24.05", "C -3.28 17.28 24.45", "C -3.39 17.49 25.96", "C -4.17 18.76 26.34", "C -4.28 18.97 27.84", "H 3.79 7.47 11.07", "H 3.76 5.75 11.54", "H 2.18 6.27 13.36", "H 3.69 7.17 13.46", "H 0.98 8.32 12.59", "H 2.49 9.22 12.49", "H 1.39 7.92 15.06", "H 2.87 8.87 14.95", "H 0.05 9.96 14.39", "H 1.54 10.91 14.33", "H 0.49 9.40 16.81", "H 1.98 10.35 16.76", "H 0.65 12.43 16.28", "H -0.85 11.49 16.31", "H 1.11 11.76 18.67", "H -0.38 10.82 18.70", "H -1.71 12.93 18.26", "H -0.22 13.86 18.23", "H -1.23 12.25 20.64", "H 0.26 13.19 20.61", "H -2.57 14.35 20.20", "H -1.07 15.29 20.17", "H -2.10 13.69 22.59", "H -0.61 14.63 22.56", "H -1.94 16.72 22.08", "H -3.43 15.78 22.12", "H -1.48 16.08 24.48", "H -2.97 15.14 24.51", "H -2.81 18.17 23.99", "H -4.30 17.23 24.02", "H -3.87 16.61 26.43", "H -2.37 17.54 26.40", "H -3.68 19.63 25.87", "H -5.18 18.70 25.89", "H -4.79 18.13 28.33", "H -4.84 19.89 28.09", "H -3.28 19.06 28.30", "H 0.61 6.83 10.95", "H 0.02 1.86 10.50"]}, "run_times": ["rev-vdW-DF2 relaxation of a molecule in VASP, with the learned potential PET-MAD-S choosing the steps, 2 runs (57 atoms): 377 to 434 s each on 32 vCPUs (AMD EPYC).", "single points of a molecule in VASP, in rev-vdW-DF2, optB88-vdW, BEEF-vdW (57 atoms): 462 s on 32 vCPUs (AMD EPYC).", "single points of a molecule in VASP, in r²SCAN+rVV10 (57 atoms): 810 s on 32 vCPUs (AMD EPYC).", "search over packings with the learned potential PET-MAD-S and D3, 6 runs (54 to 150 atoms): 390 to 1,757 s each on 32 vCPUs (AMD EPYC, Intel Xeon).", "rev-vdW-DF2 relaxation in VASP, with the learned potential PET-MAD-S choosing the steps, 7 runs (93 to 150 atoms): 675 to 1,336 s each on 32 vCPUs (AMD EPYC, Intel Xeon).", "rev-vdW-DF2 relaxation in VASP, with the learned potential PET-MAD-S choosing the steps, 3 runs (36 atoms): 1,299 to 1,502 s each on 16 vCPUs (AMD EPYC, Intel Xeon).", "single points in VASP, in rev-vdW-DF2, optB88-vdW, BEEF-vdW, 2 runs (93 to 150 atoms): 1,205 to 1,234 s each on 32 vCPUs (AMD EPYC).", "single points in VASP, in r²SCAN+rVV10, 3 runs (36 to 150 atoms): 782 to 2,104 s each on 32 vCPUs (AMD EPYC).", "single points in VASP, in rev-vdW-DF2, with spin, 2 runs (93 to 150 atoms): 683 to 1,259 s each on 32 vCPUs (AMD EPYC).", "single points in VASP, in rev-vdW-DF2, optB88-vdW, BEEF-vdW (36 atoms): 711 s on 16 vCPUs (AMD EPYC).", "search over packings with the learned potential PET-MAD-S and D3, 6 runs (45 to 93 atoms): 154 to 1,051 s each on 16 vCPUs (AMD EPYC)."]}